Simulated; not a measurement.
{"formula": "CuSiAsS", "space_group": "R3m", "property": "surface energy and band edges", "of": {"face": "(0 0 0 1)", "terminations": ["Cu, with S at 0.65 Å beneath it as cut", "As, with Si at 1.02 Å beneath it as cut"]}, "method": {"name": "r²SCAN on a slab", "program": "dft"}, "notes": ["The cut breaks 8.1 Cu–As (2.39 Å) bonds per nm², for the two new faces together.", "The slab's two sides differ, so its energy and stress are their means, and any pair of numbers is in the order of the terminations.", "The slab is bare and stoichiometric. A learned potential (PET-OMat) chose its cut.", "The remaining notes are on the crystal's structure and ground state.", "r²SCAN puts Cu's and Ag's filled d levels too high, so such a compound's gap is typically 0.6 to 1.1 eV too narrow, and can close."], "caution": "Some of these results are doubtful; see the notes after them.", "structure": {"cell": {"a": 3.774, "c": 18.503}, "sites": [["Cu", "3a", 0, 0, 0], ["Si", "3a", 0, 0, 0.4824], ["As", "3a", 0, 0, 0.8708], ["S", "3a", 0, 0, 0.3686]], "relaxed_in": "r²SCAN", "starting_structure": "a guess, made by putting other elements into another crystal's structure, and relaxing or resizing it with learned potentials", "slab": {"atoms": 16, "thickness_A": 24.7, "surface_cell": {"a": 3.77, "b": 3.77, "gamma": 120.0}}}, "values": {"mean_surface_energy_J_per_m2": null, "ionisation_energy_eV": null, "electron_affinity_eV": null}, "ground_state": {"method": "r²SCAN", "program": "dft", "energy_above_hull_meV_per_atom": 0, "magnetic_order": "none"}, "notes_on_the_results": {"notes": ["As cut, the slab seems to have an electric field inside, from a polar cut or from charge that passes between its sides, and it wasn't relaxed. Another termination of this face needn't have one. Such a field tilts a slab's levels, and makes its energy depend on its thickness. So its figures are unreliable, and none is given as a value."], "on_the_method": {"known_error": "None applies, since it gives no value."}}, "run_times": {"this_property": ["The learned potential PET-OMat, first guess at the structure, which DFT may not use (4 atoms): 16 s on 4 vCPUs (AMD EPYC).", "The learned potential PET-OMat, screening and relaxations of candidate slabs, 2 runs (at most 128 atoms): 41 s (1 face) and 2.8 min (12 faces) on 16 vCPUs (AMD EPYC).", "r²SCAN single point, 6 runs: from 13 s (4 atoms, 384 k-points) to 99 s (4 atoms, 2,835 k-points) on 4 vCPUs (AMD EPYC), summing to 4.3 min.", "r²SCAN single point, 3 runs (cell with vacuum): from 11 s (16 atoms, 225 k-points) to 2.2 min (40 atoms, 81 k-points) on 16 vCPUs (AMD EPYC), summing to 3.0 min.", "r²SCAN relaxation in a fixed cell, 3 runs (cell with vacuum): from 47 s (28 atoms, 16 k-points, 7 steps) to 55 s (40 atoms, 36 k-points, 2 steps) on 16 vCPUs (AMD EPYC), summing to 2.6 min.", "r²SCAN single point with band energies (40 atoms, 81 k-points, bands at 20 k-points, cell with vacuum): 2.9 min on 16 vCPUs (AMD EPYC).", "r²SCAN single point with band energies, 2 runs (4 atoms, bands at 1 k-point): 6 s (196 k-points) and 6 s (256 k-points) on 4 vCPUs (AMD EPYC).", "HSE06 single point with band energies (4 atoms, 196 k-points, bands at 1 k-point): 20 s on 16 vCPUs (AMD EPYC).", "HSE06 single point, 2 runs: 19 s (4 atoms, 196 k-points) and 16 min (28 atoms, 16 k-points, cell with vacuum) on 16 vCPUs (AMD EPYC).", "Together these used 7.9 vCPU-hours.", "These runs were for 2 cuts of its faces together."]}}